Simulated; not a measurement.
{"formula": "La3AuSiS7", "space_group": "P6_3", "property": "surface energy and band edges", "of": {"face": "(0 0 0 1)", "terminations": ["Si, with 3 S (out of 4 S) at 0.82 Å and La3AuS3 at 2.37 Å beneath it as cut", "S (out of 4 S), with La3AuS3 at 1.40 Å beneath it as cut"]}, "method": {"name": "r²SCAN on a slab", "program": "dft"}, "notes": ["The cut isn't flat, but goes round some atoms.", "The cut breaks 9.5 La–S (3.00 to 3.13 Å) and 2.1 Si–S (2.11 Å) bonds per nm², besides 1.1 Au–Au (2.94 Å) contacts, for the two new faces together.", "The slab's two sides differ, so its energy and stress are their means, and any pair of numbers is in the order of the terminations.", "The slab is bare and stoichiometric. A learned potential (PET-OMat) chose its cut.", "The values leave out spin–orbit coupling.", "The remaining notes are on the crystal's structure and ground state.", "The gap in r²SCAN is typically 20 to 30% too narrow, by our tests.", "With spin–orbit coupling a gap in r²SCAN is usually too narrow, so it needn't be nearer the real one than the gap without."], "caution": "Some of these results are doubtful; see the notes after them.", "values": {"mean_surface_energy_J_per_m2": null, "ionisation_energy_eV": null, "electron_affinity_eV": null}, "structure": {"cell": {"a": 10.446, "c": 5.874}, "sites": [["La", "6c", 0.1219, 0.3585, 0], ["Au", "2a", 0, 0, 0.0223], ["Si", "2b", "1/3", "2/3", 0.4115], ["S", "2b", "1/3", "2/3", 0.7702], ["S", "6c", 0.0879, 0.2636, 0.512], ["S", "6c", 0.1183, 0.5915, 0.2712]], "relaxed_in": "r²SCAN", "starting_structure": "a guess, made by putting other elements into another crystal's structure, and relaxing or resizing it with learned potentials", "slab": {"atoms": 72, "thickness_A": 17.6, "surface_cell": {"a": 10.45, "b": 10.45, "gamma": 120.0}}}, "ground_state": {"method": "r²SCAN", "program": "dft", "energy_above_hull_meV_per_atom": 0, "magnetic_order": "none"}, "notes_on_the_results": {"notes": ["As cut, the slab has an electric field inside, from a polar cut or from charge that passes between its sides, and it wasn't relaxed. Another termination of this face needn't have one. Such a field tilts a slab's levels, and makes its energy depend on its thickness. So its figures are unreliable, and none is given as a value."], "on_the_method": {"known_error": "None applies, since it gives no value."}}, "run_times": {"this_property": ["The learned potential PET-OMat, first guess at the structure, which DFT may not use (24 atoms): 10 s on 4 vCPUs (AMD EPYC).", "The learned potential PET-OMat, screening and relaxations of candidate slabs, 5 runs (at most 128 atoms): from 54 s (1 face) to 5.5 min (13 faces) on 16 vCPUs, summing to 11 min.", "r²SCAN relaxation in a fixed cell, 8 runs (cell with vacuum): from 35 s (48 atoms, 6 k-points, 5 steps) to 1.8 min (72 atoms, 3 k-points, 10 steps) on 16 vCPUs (Intel Xeon), summing to 8.6 min.", "r²SCAN single point, 26 runs: from 17 s (48 atoms, 3 k-points, cell with vacuum) to 17 min (120 atoms, 25 k-points, cell with vacuum) on 16 vCPUs (Intel Xeon), summing to 76 min.", "r²SCAN single point, 5 runs (24 atoms): from 21 s (20 k-points) to 67 s (28 k-points) on 4 vCPUs (Intel Xeon), summing to 4.3 min.", "r²SCAN single point with band energies, 4 runs (72 atoms, 8 k-points, cell with vacuum): from 2.5 min to 3.3 min (both of those: bands at 18 k-points) on 16 vCPUs (Intel Xeon), summing to 11 min.", "r²SCAN single point with band energies, 2 runs (24 atoms, bands at 1 k-point): 28 s (16 k-points) and 45 s (36 k-points) on 4 vCPUs (Intel Xeon).", "HSE06 single point (24 atoms, 36 k-points): 45 s on 32 vCPUs (Intel Xeon).", "HSE06 single point, 4 runs (48 atoms, cell with vacuum): from 3.1 min (6 k-points) to 3.7 min (3 k-points) on 16 vCPUs (Intel Xeon), summing to 14 min.", "Together these used 33 vCPU-hours.", "These runs were for 10 cuts of its faces together."]}}